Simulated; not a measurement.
{"title": "Ordered monolayers of R–SH (R = benzyl) on bare monoclinic HfO₂(-111)", "method": "Plane-wave PAW DFT in VASP 6.6.1, at 0 K with no vibrations. rev-vdW-DF2 relaxed the structures, and r²SCAN+rVV10, optB88-vdW and BEEF-vdW are single points on those. The three vdW-DFs use VASP's recommended PAW datasets at 500 eV, and r²SCAN+rVV10 harder ones at 600 eV. The single points have real-space projectors, a dipole correction and on a metal a finer mesh of k-points than the relaxations. Smearing is Gaussian, of 0.15 eV on a metal and otherwise 0.03, and energies are extrapolated to none. At each density, rigid molecules with extended chains were packed from random starts, the learned potential PET-MAD-S with D3 relaxed and varied the best of those, and DFT relaxed the lowest few. The free molecule is the lowest of up to four conformers, with its chain extended. A second search on the potential began from the lowest arrangements of the heads and their protons that it had found with ethyl tails.", "known_errors": "This kind of calculation missed our marks against measured monolayers, each of which was compared at its measured density, or else at the one with the lowest energy per molecule. For 33 layers the change of work function was off by 0.5 to 0.6 eV (69 to 87%, by the functional), mostly too negative, which is about as poor as guessing one value. Only 8 of those were measured from a clean face, and there rev-vdW-DF2 was off by 0.4 eV (56%). The tilts of 22 were off by 23° (109%), mostly too large. The thicknesses of 13 were off by 18%, and the densities of 18 by 19%, both mostly too small. The energies are unchecked. A second, harder search of 55 random layers found a packing over 0.1 eV lower for 3 of them, by up to 0.3 eV (16%). It moved their changes of work function, which depend strongly on the packing, by about 0.14 eV (12%) on average, and by up to 1.6 eV. Finer k-points moved 16 layers' energies by at most 0.02 eV (0.3% on average). The layer is a perfect crystal with at most three molecules in its cell, on a flat face. So small a cell can space the heads unevenly, which overstates a layer's crowding. A real layer has disordered chains, domains and pinholes, and may rebuild the face, as thiolates do on Cu, Ag and Au by binding adatoms. The search started from the stated form of the head, with acidic protons free to move, so another form may be lower. No barrier to forming the layer, or to its falling apart, was calculated. The energies leave out the entropy that a gas loses on binding, and any solvent, so they don't by themselves say which density forms. ", "face": {"name": "bare monoclinic HfO₂(-111)", "made": "The slab was cut from the bulk crystal, with 3 trilayers, of which the lowest is held. Its back is bare and relaxed. It keeps the lattice constants of r²SCAN+rVV10, and was relaxed again in each layer's own cell."}, "molecule": {"formula": "C₇H₈S", "smiles": "SCc1ccccc1", "R": "benzyl"}, "equation": "R–SH → RS* + H*", "notation": "* marks what is on the face, and a negative energy is downhill from the clean face and the gas. The H* is on one of the face's anions. A tilt is from the face's normal, and the thickness runs from the clean face's highest atom to each molecule's highest, both other than H, and is averaged over the cell's molecules. The change of work function is that of the vacuum level over the face, against that under the slab. It leaves out band bending.", "layers": [{"molecules_per_nm²": 4.58, "area_per_molecule_Å²": 21.8, "molecules_in_the_cell": 2, "k_points": "3×3", "energy_of_the_equation_per_molecule_eV": {"rev-vdW-DF2": -1.54, "r²SCAN+rVV10": -1.72, "optB88-vdW": -1.75, "BEEF-vdW": -1.01}, "energy_per_area_in_rev-vdW-DF2_eV_per_nm²": -7.0, "change_of_work_function_eV": {"rev-vdW-DF2": -0.82, "r²SCAN+rVV10": -0.77, "optB88-vdW": -0.82, "BEEF-vdW": -0.75}, "tilt_of_each_tail_degrees": [13, 12], "thickness_Å": 6.3, "each_molecule's_bonds_to_the_face_Å": ["S–Hf 2.58", "S–Hf 2.82"], "packings_relaxed_with_the_potential": 412, "DFT's_other_packings_above_it_eV_per_molecule": [0.04, 0.04], "notes_on_the_results": {"doubts": ["Protons moved as it relaxed. In each cell the molecules have given 1 to the face, where by the equation they give 2. The values are of the relaxed structure."]}}, {"molecules_per_nm²": 2.29, "area_per_molecule_Å²": 43.7, "molecules_in_the_cell": 1, "k_points": "3×3", "energy_of_the_equation_per_molecule_eV": {"rev-vdW-DF2": -1.98, "r²SCAN+rVV10": -2.28, "optB88-vdW": -2.16, "BEEF-vdW": -1.38}, "energy_per_area_in_rev-vdW-DF2_eV_per_nm²": -4.5, "change_of_work_function_eV": {"rev-vdW-DF2": -0.59, "r²SCAN+rVV10": -0.55, "optB88-vdW": -0.58, "BEEF-vdW": -0.51}, "tilt_of_each_tail_degrees": [71], "thickness_Å": 3.6, "each_molecule's_bonds_to_the_face_Å": ["S–Hf 2.59, S–Hf 2.88"], "packings_relaxed_with_the_potential": 187, "DFT's_other_packings_above_it_eV_per_molecule": [0.09, 0.18]}], "between_the_densities": {"molecules_per_nm²_with_the_lowest_energy_per_molecule": {"rev-vdW-DF2": 2.29, "r²SCAN+rVV10": 2.29, "optB88-vdW": 2.29, "BEEF-vdW": 2.29}, "one_density_is_within_0.05_eV_of_the_lowest_in_every_method": true, "energy_of_each_added_molecule_eV": {"from 2.29 to 4.58 per nm²": {"rev-vdW-DF2": -1.1, "r²SCAN+rVV10": -1.2, "optB88-vdW": -1.3, "BEEF-vdW": -0.6}}, "note": "An added molecule's energy is a small difference between two layers, which magnifies their errors several times."}, "structure_of_one_layer": {"molecules_per_nm²": 4.58, "cell_Å": [[6.265, 3.678, 0.0], [-5.605, 3.678, 0.0], [0.0, 0.0, 36.0]], "atoms_Å": ["O -3.95 3.17 1.00 held", "O 4.99 4.09 1.45 held", "O -1.22 4.18 1.55 held", "Hf -2.43 2.31 1.90 held", "O 2.56 4.31 1.95 held", "Hf 3.79 2.56 2.16 held", "Hf 0.65 3.77 2.45 held", "O 1.77 1.99 2.14 held", "Hf -5.03 3.99 2.42 held", "O 0.22 5.78 2.94 held", "O -0.57 2.21 3.15 held", "O -3.36 3.06 3.49 held", "O 3.72 2.88 4.13", "O 1.03 3.84 4.50", "O 0.23 0.27 4.73", "Hf -0.11 5.70 5.04", "O -1.38 4.10 5.26", "Hf -0.28 2.25 5.30", "Hf -3.34 3.49 5.49", "O -2.23 1.67 5.54", "Hf 2.76 3.79 5.75", "O 1.79 1.81 6.06", "O 1.62 5.61 6.27", "O 4.52 2.94 6.60", "O -0.26 2.60 7.35", "O -3.02 3.53 7.67", "O 2.42 3.67 7.84", "Hf 1.47 1.69 8.21", "O -5.36 3.77 8.63", "Hf 2.02 5.63 8.50", "Hf 4.49 3.21 8.56", "O 0.03 5.07 8.64", "Hf -1.26 3.50 8.91", "O -2.22 1.53 9.14", "O -2.35 5.37 9.28", "O 0.49 2.60 9.85", "S 1.86 5.41 11.07", "C 0.38 6.38 11.54", "C 0.10 6.50 13.03", "C -0.91 7.38 13.43", "C -1.23 7.54 14.78", "C -0.52 6.83 15.75", "C 0.49 5.95 15.35", "C 0.80 5.78 14.00", "H -0.49 5.90 11.05", "H 0.49 7.39 11.11", "H -1.48 7.94 12.67", "H -2.02 8.23 15.07", "H -0.76 6.95 16.80", "H 1.05 5.39 16.11", "H 1.59 5.09 13.70", "S -1.54 3.58 11.71", "C -2.83 4.75 12.25", "C -3.11 4.77 13.74", "C -2.40 4.01 14.67", "C -2.69 4.12 16.03", "C -3.69 4.98 16.48", "C -4.41 5.74 15.55", "C -4.12 5.63 14.19", "H -3.74 4.50 11.68", "H -2.51 5.74 11.90", "H -1.61 3.33 14.34", "H -2.13 3.51 16.75", "H -3.92 5.06 17.54", "H -5.20 6.41 15.88", "H -4.69 6.22 13.46", "H 0.98 3.24 10.42", "H -2.42 2.52 11.64"]}, "run_times": ["rev-vdW-DF2 relaxation of a molecule in VASP, with the learned potential PET-MAD-S choosing the steps, 2 runs (16 atoms): 227 to 473 s each on 32 vCPUs (AMD EPYC).", "single points of a molecule in VASP, in rev-vdW-DF2, optB88-vdW, BEEF-vdW (16 atoms): 255 s on 32 vCPUs (AMD EPYC).", "single points of a molecule in VASP, in r²SCAN+rVV10 (16 atoms): 181 s on 32 vCPUs (AMD EPYC).", "search over packings with the learned potential PET-MAD-S and D3, 6 runs (54 to 68 atoms): 282 to 557 s each on 32 vCPUs (AMD EPYC, Intel Xeon).", "rev-vdW-DF2 relaxation in VASP, with the learned potential PET-MAD-S choosing the steps, 6 runs (52 to 68 atoms): 340 to 443 s each on 32 vCPUs (AMD EPYC, Intel Xeon).", "rev-vdW-DF2 relaxation in VASP, with the learned potential PET-MAD-S choosing the steps, 3 runs (36 atoms): 605 to 818 s each on 16 vCPUs (AMD EPYC, Intel Xeon).", "single points in VASP, in rev-vdW-DF2, optB88-vdW, BEEF-vdW, 2 runs (52 to 68 atoms): 374 to 434 s each on 32 vCPUs (AMD EPYC).", "single points in VASP, in r²SCAN+rVV10, 3 runs (36 to 68 atoms): 676 to 1,269 s each on 32 vCPUs (AMD EPYC, Intel Xeon).", "single points in VASP, in rev-vdW-DF2, with spin, 2 runs (52 to 68 atoms): 383 to 523 s each on 32 vCPUs (AMD EPYC).", "single points in VASP, in rev-vdW-DF2, optB88-vdW, BEEF-vdW (36 atoms): 701 s on 16 vCPUs (AMD EPYC).", "search over packings with the learned potential PET-MAD-S and D3, 6 runs (45 to 52 atoms): 170 to 418 s each on 16 vCPUs (AMD EPYC)."]}